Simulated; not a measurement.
{"formula": "HfS2", "space_group": "P-3m1", "property": "core-level binding energy in X-ray photoemission", "of": {"line": "S 2p3/2"}, "method": {"name": "HSE06 without the valence electrons' spin–orbit coupling, with a core electron taken out of one atom in a supercell of 36 atoms, and the valence electrons relaxed (ΔSCF)", "program": "dft", "known_error": "In our tests without moments, this calculation in HSE06 missed 25 measured lines of B to Ti by 0.45 eV on average, mostly on the low side."}, "notes": ["The hole leaves the supercell charged. The DFT code adds 0.31 eV for its periodic images, with the electrons' permittivity of 4.8 to 8.8 that it gives in r²SCAN.", "Counted from the valence band's top, an energy tells as much of that top as of the atom's charge, and a spectrum that is counted from the Fermi level would lie higher.", "The energies are the calculation's own, with no measured line to set their scale. In the supercell, the DFT code's search for a lower state of the electrons was off. Satellites, vibrations and surfaces are left out.", "The remaining notes are on the crystal's structure and ground state.", "A crystal with this formula and space group has been made, but this one began from another, predicted structure, and needn't have the same arrangement of atoms.", "The gap in r²SCAN+rVV10 is typically 20 to 30% too narrow, by our tests."], "caution": "The crystal's structure or ground state is in some doubt; see the notes after the results.", "structure": {"cell": {"a": 3.63, "c": 5.88}, "sites": [["Hf", "1a", 0, 0, 0], ["S", "2d", "1/3", "2/3", 0.2446]], "relaxed_in": "r²SCAN+rVV10", "starting_structure": "a guess, made by putting other elements into another crystal's structure, and relaxing or resizing it with learned potentials"}, "values": {"binding_energy_from_the_valence_band_top_eV": 160.09, "counted_from": "the valence band's top"}, "ground_state": {"method": "r²SCAN+rVV10", "program": "dft", "energy_above_hull_meV_per_atom": 0, "magnetic_order": "none"}, "notes_on_the_results": {"notes": ["The same calculation in plain r²SCAN gives 162.43 eV. Part of that difference is the core's own, and alike in all of the element's crystals.", "The remaining notes are on the crystal's structure and ground state.", "The crystal's relaxation began in space group P-3m1 with 9 atoms in the primitive cell, and ended within 0.03 Å of a smaller cell in that group.", "Only estimates put some other structures of this formula higher, so one may still be lower. They rest on stored DFT results in the DFT code's r²SCAN, shifted by a fit to the scale of the DFT code's r²SCAN+rVV10. Only the shift depends on structures that a learned potential relaxed."]}, "run_times": {"this_property": ["HSE06 single point (3 atoms, 144 k-points): 8 s on 16 vCPUs (AMD EPYC).", "r²SCAN DFPT permittivity and Born charges with their ground state (3 atoms, 320 k-points, 1,152-point k-mesh for the density and further k-points of its own for the field's response): 34 s on 4 vCPUs (AMD EPYC).", "pydefect, image-charge correction: 3 s on 4 vCPUs (AMD EPYC).", "HSE06 ΔSCF core-level binding energy from a ground state and a spin-polarised core-hole run (36 atoms, 12 k-points): 34 min on 32 vCPUs (AMD EPYC).", "r²SCAN+rVV10 single point (3 atoms, 144 k-points): 7 s on 4 vCPUs (AMD EPYC).", "r²SCAN single point (3 atoms, 144 k-points): 5 s on 4 vCPUs (AMD EPYC).", "r²SCAN ΔSCF core-level binding energy from a ground state and a spin-polarised core-hole run (36 atoms, 12 k-points): 62 s on 16 vCPUs (AMD EPYC).", "Together these used 18 vCPU-hours."]}}